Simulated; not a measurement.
{"formula": "Ba2Ti3Ta4O18", "space_group": "P2_1/c", "property": "band gap", "method": {"name": "HSE06, without phonons or spin–orbit coupling, but for the values that name the coupling", "program": "dft"}, "notes": ["HSE06's band edges were sought on its k-mesh, at points where the ground state's bands lie at or near their edges, and where its own levels pointed to a narrower gap. So a place that symmetry doesn't fix is usually taken from those bands, and is only rough.", "The change that spin–orbit coupling makes to the gap is from HSE06 made self-consistent with it.", "Coordinates of k are in the reciprocal axes of the conventional cell."], "structure": {"cell": {"a": 10.053, "b": 9.989, "c": 7.333, "beta": 111.37}, "sites": [["Ba", "4e", 0.2008, 0.0865, 0.6406], ["Ti", "2a", 0, 0, 0], ["Ti", "4e", 0.376, 0.0142, 0.2842], ["Ta", "4e", 0.1044, 0.7474, 0.7479], ["Ta", "4e", 0.4868, 0.7303, 0.4909], ["O", "4e", 0.0171, 0.5892, 0.2715], ["O", "4e", 0.0696, 0.1605, 0.9225], ["O", "4e", 0.0996, 0.6692, 0.9782], ["O", "4e", 0.1924, 0.5701, 0.6728], ["O", "4e", 0.2985, 0.675, 0.3432], ["O", "4e", 0.3231, 0.1709, 0.3652], ["O", "4e", 0.4052, 0.0896, 0.0635], ["O", "4e", 0.4191, 0.5847, 0.034], ["O", "4e", 0.4913, 0.6633, 0.7421]], "relaxed_in": "r²SCAN", "starting_structure": "a guess, made by putting other elements into another crystal's structure, and relaxing or resizing it with learned potentials"}, "values": {"band_gap_eV": 4.56, "gap_type": "indirect", "valence_top_at": "near k = (0, 0, 0.33)", "conduction_bottom_at": "zone-boundary point k = (0.5, 0, 0)", "least_direct_gap_eV": 4.63, "least_direct_gap_at": "zone-boundary point k = (0.5, 0, 0)", "band_gap_with_spin_orbit_eV": 4.55, "least_direct_gap_with_spin_orbit_eV": 4.62}, "ground_state": {"method": "r²SCAN", "program": "dft", "energy_above_hull_meV_per_atom": 1, "band_gap_eV": 3.4, "band_gap_with_spin_orbit_eV": 3.4, "magnetic_order": "none"}, "notes_on_the_results": {"on_the_method": {"known_error": "In our tests on 35 oxides of early transition metals to which it gave over 4 eV, HSE06's gap was always wider than the measured one, mostly an edge of absorption, by 1.0 eV on average."}}, "run_times": {"this_property": ["HSE06 single point with band energies (54 atoms, 12 k-points, bands at 6 k-points): 80 s on 32 vCPUs (Intel Xeon).", "HSE06 single point with band energies (54 atoms, 6 k-points, bands at 2 k-points): 55 s on 16 vCPUs (Intel Xeon).", "HSE06+SOC single point with band energies (54 atoms, 6 k-points, bands at 2 k-points): 7.1 min on 32 vCPUs (Intel Xeon).", "Together these used 4.7 vCPU-hours."]}}